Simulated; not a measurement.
{"series": "The 180° wall on (10-10), the zigzag inversion boundary IDB*, in AlN with about 4% of its Al replaced, in arrangement 3", "what_changes": "the guests", "about": "These values are gathered from the members' own records, and the series may have further members that aren't given here. A pair of members is compared in the methods that have both. The methods disagree on it if two put it in opposite orders, each by more than any stated margin, and it's otherwise too close to tell if one is within that margin. Signs are counted likewise. A percentage is null where the mean size is within the margin. Agreement between methods doesn't show that they're right.", "quantities": [{"quantity": "the wall's energy, in mJ/m²", "methods_and_checks": ["Plane-wave PAW DFT at 0 K in the DFT code. The structures are r²SCAN+rVV10's, and the other methods are single points on those, scaled to their own lattices. No directly measured wall energy was found to check these against."], "members": [{"member": "B", "r²SCAN+rVV10": 259.0, "r²SCAN": 247.0, "PBEsol": 254.0, "LDA": 268.0, "HSE06": 250.0}, {"member": "Sc", "r²SCAN+rVV10": 241.0, "r²SCAN": 229.0, "PBEsol": 236.0, "LDA": 248.0, "HSE06": 232.0}], "agreement": {"margin": 10.0, "all methods": {"on_each_member's_sign": {"agree": 2, "disagree": 0}, "on_each_pair's_order": {"agree": 1, "disagree": 0}}, "r²SCAN against r²SCAN+rVV10": {"on_each_member's_sign": {"agree": 2, "disagree": 0}, "on_each_pair's_order": {"agree": 1, "disagree": 0}, "mean_difference": -12.0, "mean_absolute_difference_as_percent_of_the_mean_size": 4.8, "mean_absolute_difference_in_changes_between_members_as_percent_of_their_mean_size": 0.0}, "PBEsol against r²SCAN+rVV10": {"on_each_member's_sign": {"agree": 2, "disagree": 0}, "on_each_pair's_order": {"agree": 1, "disagree": 0}, "mean_difference": -5.0, "mean_absolute_difference_as_percent_of_the_mean_size": 2.0, "mean_absolute_difference_in_changes_between_members_as_percent_of_their_mean_size": 0.0}, "LDA against r²SCAN+rVV10": {"on_each_member's_sign": {"agree": 2, "disagree": 0}, "on_each_pair's_order": {"agree": 1, "disagree": 0}, "mean_difference": 8.0, "mean_absolute_difference_as_percent_of_the_mean_size": 3.2, "mean_absolute_difference_in_changes_between_members_as_percent_of_their_mean_size": 11.1}, "HSE06 against r²SCAN+rVV10": {"on_each_member's_sign": {"agree": 2, "disagree": 0}, "on_each_pair's_order": {"agree": 1, "disagree": 0}, "mean_difference": -9.0, "mean_absolute_difference_as_percent_of_the_mean_size": 3.6, "mean_absolute_difference_in_changes_between_members_as_percent_of_their_mean_size": 0.0}}}, {"quantity": "the mean barrier to one step of the wall, in mJ/m²", "methods_and_checks": ["Plane-wave PAW DFT at 0 K in the DFT code. The structures are r²SCAN+rVV10's, and the other methods are single points on those, scaled to their own lattices. These barriers are for a periodic cell, and none has been checked against a measurement. In AlN eight defects' effects on one changed by 100% of their mean size, on average, in a cell of twice the area. The wall was held flat, so that all the rows of atoms in one plane reverse together. A wall that moves row by row meets lower barriers."], "members": [{"member": "B", "r²SCAN+rVV10": 520.0, "r²SCAN": 519.0, "PBEsol": 478.0, "LDA": 504.0, "HSE06": 514.0}, {"member": "Sc", "r²SCAN+rVV10": 530.0, "r²SCAN": 529.0, "PBEsol": 483.0, "LDA": 509.0, "HSE06": 523.0}], "agreement": {"margin": 10.0, "all methods": {"on_each_member's_sign": {"agree": 2, "disagree": 0}, "on_each_pair's_order": {"agree": 0, "disagree": 0, "too_close_to_tell": 1}}, "r²SCAN against r²SCAN+rVV10": {"on_each_member's_sign": {"agree": 2, "disagree": 0}, "on_each_pair's_order": {"agree": 0, "disagree": 0, "too_close_to_tell": 1}, "mean_difference": -1.0, "mean_absolute_difference_as_percent_of_the_mean_size": 0.2, "mean_absolute_difference_in_changes_between_members_as_percent_of_their_mean_size": null}, "PBEsol against r²SCAN+rVV10": {"on_each_member's_sign": {"agree": 2, "disagree": 0}, "on_each_pair's_order": {"agree": 0, "disagree": 0, "too_close_to_tell": 1}, "mean_difference": -44.5, "mean_absolute_difference_as_percent_of_the_mean_size": 8.5, "mean_absolute_difference_in_changes_between_members_as_percent_of_their_mean_size": null}, "LDA against r²SCAN+rVV10": {"on_each_member's_sign": {"agree": 2, "disagree": 0}, "on_each_pair's_order": {"agree": 0, "disagree": 0, "too_close_to_tell": 1}, "mean_difference": -18.5, "mean_absolute_difference_as_percent_of_the_mean_size": 3.5, "mean_absolute_difference_in_changes_between_members_as_percent_of_their_mean_size": null}, "HSE06 against r²SCAN+rVV10": {"on_each_member's_sign": {"agree": 2, "disagree": 0}, "on_each_pair's_order": {"agree": 0, "disagree": 0, "too_close_to_tell": 1}, "mean_difference": -6.5, "mean_absolute_difference_as_percent_of_the_mean_size": 1.2, "mean_absolute_difference_in_changes_between_members_as_percent_of_their_mean_size": null}}}]}